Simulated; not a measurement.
{"property": "local vibrational modes of a defect", "host": "4H-SiC", "formula": "SiC", "defect": "As on a site of Si paired with F on a site of C", "symbol": "As_Si–F_C", "charge": "0", "space_group_of_the_host": "P6_3mc", "series": ["Local modes of F on a site of C paired with another defect, in 4H-SiC", "Local modes of As_Si–F_C in 4H-SiC, by charge", "Local modes of As_Si–F_C(0) across hosts"], "method": "Every value is calculated by DFT, and not measured, in the plane-wave PAW program VASP 6.6.1, and is in the meta-GGA r²SCAN unless it's under another method's name. The cell has 96 sites, on the lattice of r²SCAN in our DFT code, with one mean-value k-point, a cutoff of 500 eV and the PAW files As_GW, C_GW_new, F_GW_new and Si. Each run began with a rough one in PBEsol. The form and spin that it starts from were the lowest at this charge in HSE06, in a search of many sites, shapes and spins in our DFT code, on an earlier build, in which this charge is stable for some Fermi levels. That leaves out states whose carrier spreads into the host's bands. Such a search misses a lower form in about 4% of cases. r²SCAN relaxed that start, and moved the light atom (F#1) by ±0.02 Å along three axes. The other force constants began as the perfect supercell's in r²SCAN, with guessed springs for new bonds. Those that a local mode needs were then calculated, by further moves along it, until at least 95% of it lay along calculated moves. That analysis is by our own code. To compare methods, the screened hybrid HSE06 and the GGAs PBEsol and RPBE were each set to relax the defect in that cell, and to move one light atom there along its stiffest axis. All keep that one lattice. Each method's own would change its values. There is no dispersion term, spin–orbit coupling, temperature or zero-point expansion of the lattice.", "lab_check": "For modes of heavier atoms, r²SCAN passed a check against 45 measured lines in semiconductors, with none in an oxide. It found no mode for one. Its harmonic values of the rest were 2.0% off on average and 9% at worst, and its changes between defects in one host were 8% off, with the right sign in 269 of the 270 that were over 3%. HSE06 was about 2% off, and PBEsol and RPBE 3 to 4% too low. Over both H and heavier atoms, 45 isotope shifts were 4.6% off. Most of the measured lines were read in abstracts, reviews and tables, and no mode in a gap of the host's bands was among them.", "known_error": "In 95 defects in oxides, nitrides and other crystals with wide gaps, a cell of about twice this size changed local modes by 0.5% on average and 2.6% at most, but for one that relaxed otherwise. A 2×2×2 k-mesh changed those of about 120 defects by 0.2% on average and 3% at most. Harder PAW files at 950 eV changed 115 defects' modes by 0.5% on average and 7% at most. Moving every atom changed three defects' by at most 0.2%. A mode near a band's edge can count as local in one cell and not in another, and one can be missed if it's weakly localised, above all in a gap, or if it lies mostly on a displaced neighbour. Under 1,000 cm⁻¹ HSE06's values, which come from its forces, are now and then rough. ", "definitions": "A local mode here lies outside the perfect crystal's phonon bands (over 1% above their top, or in a gap and 2.5% clear of them), and has at least 30% of its kinetic energy on the light atoms and their neighbours. The defect's other atoms may have modes of their own, which are given apart, and only where they were calculated and lie over 2% above the bands. The point group is that of the atoms within about 3 Å of the defect, to 0.05 Å. Modes that it makes degenerate are given as one, at their mean, since the cell's shape and its k-points can split them, and can lower the point group too. Wavenumbers are harmonic unless they're called anharmonic, and are for each element's commonest isotope. Whether a mode shows in infrared absorption or Raman scattering isn't calculated. A light atom's force constants and own wavenumbers are with every other atom held, along its three principal axes, and aren't lines of a spectrum. Its quartiles are those of the wavenumbers among which its kinetic energy along that axis is shared once all atoms move. Inside the host's bands these are rough, since they rest mostly on the perfect crystal's force constants, and are no sharp lines. A small v is a vacancy.", "notes": ["RPBE has no values, as by our test it relaxed to another structure, or put the unpaired electrons elsewhere."], "structure_in_r²SCAN": {"shape": "One As lies on a 4-fold site of Si, with 3 C at 1.97 to 1.99 Å and 1 F at 2.56 Å. One F lies between the sites, with 2 Si at 1.63 to 1.87 Å. Those two atoms are 2.56 Å apart.", "point_group": "C1", "atoms_Å": {"F#1": "0.000 0.000 0.000", "Si#2": "-0.022 0.517 -1.548", "Si#3": "-0.214 -1.067 1.526", "As#4": "1.478 1.478 1.470"}, "largest_force_left_eV/Å": 0.007}, "electrons_in_r²SCAN": {"net_spin_μB": 0, "least_gap_within_one_spin_at_the_k_point_eV": 1.45, "energies_of_other_net_spins_above_it_unrelaxed_eV": {"2 μB": 1.38}}, "top_of_the_host's_phonon_bands_in_r²SCAN": "956 cm⁻¹, from the force constants of a perfect cell of 160 sites. Those lack the long-range field of the longest longitudinal optical waves, which may lie higher, or in a gap. Without that field a gap among the optical bands can also close, and a mode in it then isn't listed.", "local_modes": "In r²SCAN none was found about F#1, whose motion is shared among the host's own modes, or only weakly localised.", "light_atoms_in_r²SCAN": [{"atom": "F#1", "neighbours_Å": {"Si#2": 1.632, "Si#3": 1.875}, "angle_between_them_°": 162, "principal_axes": [{"axis": "-0.02 -0.13 0.99", "force_constant_eV/Å²": 28.4, "own_wavenumber_cm⁻¹": 638, "quartiles_cm⁻¹": [390, 700, 760]}, {"axis": "0.91 0.40 0.07", "force_constant_eV/Å²": 5.32, "own_wavenumber_cm⁻¹": 276, "quartiles_cm⁻¹": [160, 240, 320]}, {"axis": "-0.41 0.91 0.11", "force_constant_eV/Å²": 3.35, "own_wavenumber_cm⁻¹": 219, "quartiles_cm⁻¹": [130, 130, 220]}]}], "own_wavenumber_of_F#1_along_its_stiffest_axis": {"by_method_cm⁻¹": {"r²SCAN": 638, "HSE06": 649, "PBEsol": 625}, "methods'_range_as_%_of_their_mean": 3.8}, "bonds_by_method_Å": {"F#1–Si#2": {"r²SCAN": 1.632, "HSE06": 1.624, "PBEsol": 1.641}}, "host_crystal": {"primitive_cell_Å": ["3.0779 0.0000 0.0000", "-1.5390 2.6655 0.0000", "0.0000 0.0000 10.0772"], "supercell_matrices": {"96 sites": [[4, 2, 0], [-2, 2, 0], [1, 2, 1]]}}, "run_times": ["r²SCAN relaxation, force constants and local modes, in VASP, in the small cell (96 atoms): 1,752 s on 16 vCPUs (AMD EPYC).", "HSE06 relaxation and displacements, in VASP, in the small cell (96 atoms): 1,311 s on 32 vCPUs (Intel Xeon).", "PBEsol relaxation and displacements, in VASP, in the small cell (96 atoms): 342 s on 16 vCPUs (AMD EPYC).", "RPBE relaxation and displacements, in VASP, in the small cell (96 atoms): 396 s on 16 vCPUs (AMD EPYC).", "r²SCAN single point at another spin, in VASP, in the small cell (96 atoms): 173 s on 16 vCPUs (AMD EPYC)."]}